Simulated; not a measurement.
{"formula": "Y8Bi3Sb3", "space_group": "C2", "property": "plasma frequency and Fermi velocity", "method": {"name": "r²SCAN+rVV10", "program": "The DFT code and BoltzTraP2 26.3.1", "known_error": "In our tests on 28 metals, its plasma frequencies missed the measured ones by 13% in the median and were mostly too high, most of all in the magnets Fe and FeSn, at 1.7 and 2.6 times the measured."}, "notes": ["BoltzTraP2 interpolated the bands from 375 irreducible k-points. The sums over the Fermi surface are at 300 K, without spin–orbit coupling. The plasma frequency is Drude's, unscreened. All electrons are taken to have one mean free path λ, which isn't calculated. Correlations that make electrons heavier are left out.", "These are the figures of the magnetic order that is given, and can change much with that order.", "The remaining notes are on the crystal's structure and ground state.", "r²SCAN+rVV10 can give a metal moments that are too large, or that the real one lacks, and can choose the wrong order."], "values": {"plasma_frequency_eV": 1.18, "rms_fermi_velocity_1e5_m_per_s": 1.8, "resistivity_times_mean_free_path_1e-16_ohm_m2": 71.2, "lowest_plasma_frequency_eV": 1.14, "highest_plasma_frequency_eV": 1.25, "resistivity_times_mean_free_path_along_best_axis_1e-16_ohm_m2": 65.2, "resistivity_times_mean_free_path_along_worst_axis_1e-16_ohm_m2": 75.2, "spin_polarisation_of_current_percent": 40}, "structure": {"cell": {"a": 13.116, "b": 9.271, "c": 9.261, "beta": 134.89}, "sites": [["Y", "4c", 0.0754, 0, 0.3988], ["Y", "4c", 0.0762, 0.3556, 0.2574], ["Y", "4c", 0.1727, 0.6014, 0.7425], ["Y", "4c", 0.1774, 0.7493, 0.1068], ["Bi", "2a", 0, 0.0539, 0], ["Bi", "4c", 0.2493, 0.4252, 0.1231], ["Sb", "2b", 0, 0.2996, 0.5], ["Sb", "4c", 0.124, 0.6779, 0.3734]], "relaxed_in": "r²SCAN+rVV10", "starting_structure": "a guess, made by putting other elements into another crystal's structure, and relaxing or resizing it with learned potentials"}, "ground_state": {"method": "r²SCAN+rVV10", "program": "dft", "energy_above_hull_meV_per_atom": 46, "magnetic_order": "ferromagnetic"}, "notes_on_the_results": {"notes": ["The plasma frequency is 1.25 eV along c, 1.15 along b and 1.14 normal to the bc plane, with a root mean square of 1.18.", "The resistivity times λ is 65.2 × 10⁻¹⁶ Ω m² at 4° from c, 73.9 at 4° from the normal to the bc plane and 75.2 along b, with a harmonic mean of 71.2.", "The mean plasma frequency is 0.99 eV for the majority spin and 0.65 eV for the minority spin, which add in squares. In these sums the two spins have 0.19 and 0.28 states per eV and atom, with root-mean-square velocities of 2.35 and 1.29 × 10⁵ m/s. With one relaxation time, the current's spin polarisation is 40%, in favour of the majority spin."]}, "run_times": {"this_property": ["r²SCAN+rVV10 single point with band energies, 5 runs (14 atoms, 6×6×6 k-mesh, spin-polarised): from 2.3 min (bands at 143 k-points) to 6.2 min (bands at 320 k-points) on 16 vCPUs, summing to 18 min.", "BoltzTraP2, band interpolation and Boltzmann transport, 3 runs (14 atoms, 14 bands): from 3 s (57 irreducible k-points) to 4 s (375 irreducible k-points) on 4 vCPUs (AMD EPYC), summing to 10 s.", "Together these used 4.9 vCPU-hours."]}}